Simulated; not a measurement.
{"formula": "Y7Pt5In6Ge3", "space_group": "P-6", "property": "orbital make-up of the electronic states", "method": {"name": "r²SCAN, with Löwdin's projections of the states", "program": "our DFT code", "known_error": "In our tests on 61 crystals, our DFT code and VASP agreed within 0.05 eV on a centre and 1 point on a share nine times in ten, but another choice of orbitals often changes a share by 10 to 60% of itself, and typically moves a centre by 0.1 eV, or by 0.3 for an early metal's d and 0.7 for a metal's p."}, "notes": ["Our DFT code projects the states on free atoms' orbitals, made orthogonal by Löwdin's method, and our own script averages over energy, so counts and shares are approximate.", "A shell's centre is the mean energy of the middle 80% of its filled states, over all its element's atoms, and its marks are the means around their 10% and 90% points. Its count includes its share of the bonds, so a formally empty shell has one too.", "Energies are from the Fermi level, and states are counted down to −12 eV, or −17 for Y 4d, In 5s, In 5p, Ge 4s and Ge 4p. A shell may have gaps between its marks, so its centre is a mean and needn't be a level. Weight in a distant band can pull a mark far out, and the centre too.", "Densities of states are of both spins, and are converged to about 5%, except beside narrow peaks and in dips. Those at the Fermi level are averaged over about 0.1 eV, so beside a steep edge they take in its tail.", "The rest of the states lies in shells that aren't named, such as most elements' outer s, or in no orbital, as between the atoms. Most metals' empty p shells aren't projected on, so their neighbours' counts and shares take in part of that weight.", "The d shell of Y is wide enough to take in part of the neighbours' states, so its weight in the filled states and at the Fermi level can be too high.", "These states are calculated without spin–orbit coupling, which would split In 5p and Pt 5d."], "values": {"filled_shells": {"Y 4d": {"electrons_per_atom": 2.0, "centre_eV": -2.51, "lower_mark_eV": -6.5, "upper_mark_eV": -0.3}, "Pt 5d": {"electrons_per_atom": 9.0, "centre_eV": -3.64, "lower_mark_eV": -4.8, "upper_mark_eV": -2.2}, "In 5s": {"electrons_per_atom": 1.1, "centre_eV": -5.95, "lower_mark_eV": -8.3, "upper_mark_eV": -2.1}, "In 5p": {"electrons_per_atom": 2.2, "centre_eV": -2.82, "lower_mark_eV": -6.6, "upper_mark_eV": -0.5}, "Ge 4s": {"electrons_per_atom": 1.3, "centre_eV": -8.98, "lower_mark_eV": -10.0, "upper_mark_eV": -3.8}, "Ge 4p": {"electrons_per_atom": 3.1, "centre_eV": -2.83, "lower_mark_eV": -5.6, "upper_mark_eV": -0.6}}, "states_at_the_fermi_level_per_eV_per_atom": 0.3, "mean_states_per_eV_per_atom_in_ranges_from_the_fermi_level": {"−1.5 to 0 eV": 0.55, "−0.3 to 0 eV": 0.45, "0 to 0.3 eV": 0.32, "0 to 1.5 eV": 0.41}, "shares_at_the_fermi_level_percent": {"Y 4d": 47, "In 5p": 24, "Pt 5d": 8, "Ge 4p": 7, "In 5s": 2, "the rest": 12}, "states_at_the_fermi_level_per_eV_per_atom_of_its_element": {"Y 4d": 0.42, "Pt 5d": 0.1, "In 5s": 0.017, "In 5p": 0.25, "Ge 4s": 0.009, "Ge 4p": 0.15}}, "structure": {"cell": {"a": 11.524, "c": 4.038}, "sites": [["Y", "1a", 0, 0, 0], ["Y", "3j", 0.0842, 0.3771, 0], ["Y", "3j", 0.3787, 0.2851, 0], ["Pt", "1c", "1/3", "2/3", 0], ["Pt", "1e", "2/3", "1/3", 0], ["Pt", "3k", 0.2489, 0.0768, 0.5], ["In", "3k", 0.1505, 0.6357, 0.5], ["In", "3k", 0.5148, 0.1509, 0.5], ["Ge", "3k", 0.0737, 0.8347, 0.5]], "relaxed_in": "r²SCAN", "starting_structure": "a guess, made by putting other elements into another crystal's structure, and relaxing or resizing it with learned potentials"}, "ground_state": {"method": "r²SCAN", "program": "our DFT code", "energy_above_hull_meV_per_atom": 0, "magnetic_order": "none"}, "notes_on_the_results": {"notes": ["Within 1.5 eV of the Fermi level the density of states, per eV and atom and averaged over about 0.1 eV, is highest (0.68) at −0.45 eV. Within 1.5 eV of the Fermi level it is lowest (0.23) at +0.35 eV."]}, "run_times": {"this_property": ["Our DFT code, r²SCAN single point with density of states (21 atoms, 144 k-points, 784-point k-mesh for the density of states): 3.0 min on 16 vCPUs (Intel Xeon)."]}}